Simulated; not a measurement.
{"formula": "RhPt3Sb8", "space_group": "R-3", "property": "plasma frequency and Fermi velocity", "method": {"name": "r²SCAN", "program": "The DFT code and BoltzTraP2 26.3.1", "known_error": "In our tests on 28 metals, its plasma frequencies missed the measured ones by 13% in the median and were mostly too high, most of all in the magnets Fe and FeSn, at 1.7 and 2.6 times the measured."}, "notes": ["BoltzTraP2 interpolated the bands from 926 irreducible k-points. The sums over the Fermi surface are at 300 K, without spin–orbit coupling. The plasma frequency is Drude's, unscreened. All electrons are taken to have one mean free path λ, which isn't calculated. Correlations that make electrons heavier are left out."], "structure": {"cell": {"a": 9.182, "c": 11.209}, "sites": [["Rh", "3a", 0, 0, 0], ["Pt", "9e", 0.5, 0, 0], ["Sb", "6c", 0, 0, 0.3751], ["Sb", "18f", 0.0009, 0.2469, 0.8773]], "relaxed_in": "r²SCAN", "starting_structure": "a guess, made by putting other elements into another crystal's structure, and relaxing or resizing it with learned potentials"}, "values": {"plasma_frequency_eV": 3.17, "rms_fermi_velocity_1e5_m_per_s": 5.92, "resistivity_times_mean_free_path_1e-16_ohm_m2": 31.0, "lowest_plasma_frequency_eV": 3.1, "highest_plasma_frequency_eV": 3.3, "resistivity_times_mean_free_path_along_best_axis_1e-16_ohm_m2": 28.8, "resistivity_times_mean_free_path_along_worst_axis_1e-16_ohm_m2": 32.2}, "ground_state": {"method": "r²SCAN", "program": "dft", "energy_above_hull_meV_per_atom": 23, "magnetic_order": "none"}, "notes_on_the_results": {"notes": ["The plasma frequency is 3.10 eV in the ab plane and 3.30 along c, with a root mean square of 3.17. On their own k-mesh, these sums have 0.25 states per eV and atom at the Fermi level.", "The resistivity times λ is 32.2 × 10⁻¹⁶ Ω m² in the ab plane and 28.8 along c, with a harmonic mean of 31.0."]}, "run_times": {"this_property": ["r²SCAN single point with band energies, 7 runs (12 atoms, 196 k-points): from 13 s (bands at 46 k-points) to 53 s (bands at 926 k-points) on 16 vCPUs (AMD EPYC), summing to 3.5 min.", "BoltzTraP2, band interpolation and Boltzmann transport, 4 runs (12 atoms, 5 bands): from 4 s (46 irreducible k-points) to 9 s (926 irreducible k-points) on 4 vCPUs (AMD EPYC), summing to 23 s.", "Together these used 58 vCPU-minutes."]}}